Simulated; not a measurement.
{"formula": "FrHPo", "space_group": "Amm2", "property": "plasma frequency and Fermi velocity", "method": {"name": "r²SCAN+rVV10", "program": "The DFT code and BoltzTraP2 26.3.1", "known_error": "In our tests on 28 metals, its plasma frequencies missed the measured ones by 13% in the median and were mostly too high, most of all in the magnets Fe and FeSn, at 1.7 and 2.6 times the measured."}, "notes": ["BoltzTraP2 interpolated the bands from 16184 irreducible k-points. The sums over the Fermi surface are at 300 K, without spin–orbit coupling. The plasma frequency is Drude's, unscreened. All electrons are taken to have one mean free path λ, which isn't calculated. Correlations that make electrons heavier are left out.", "The remaining notes are on the crystal's structure and ground state.", "Nearly all the compounds of Fr and Po from which the hull is built are copies of like elements' compounds, so a missing competing phase is likelier than usual."], "caution": "Some of these results are doubtful; see the notes after them.", "structure": {"cell": {"a": 6.466, "b": 6.318, "c": 11.07}, "sites": [["Fr", "2a", 0, 0, 0], ["Fr", "2b", 0.5, 0, 0.3362], ["H", "4d", 0, 0.0596, 0.3004], ["Po", "4c", 0.2503, 0, 0.6682]], "relaxed_in": "r²SCAN+rVV10", "starting_structure": "a guess, made by putting other elements into another crystal's structure, with its cell estimated from like compounds, by learned potentials and a fit to DFT's volumes"}, "values": {"plasma_frequency_eV": 3.72, "rms_fermi_velocity_1e5_m_per_s": 6.3, "resistivity_times_mean_free_path_1e-16_ohm_m2": 40.8, "lowest_plasma_frequency_eV": 0.41, "highest_plasma_frequency_eV": 6.41, "resistivity_times_mean_free_path_along_best_axis_1e-16_ohm_m2": 14.9, "resistivity_times_mean_free_path_along_worst_axis_1e-16_ohm_m2": 370}, "ground_state": {"method": "r²SCAN+rVV10", "program": "dft", "energy_above_hull_meV_per_atom": 14, "magnetic_order": "none"}, "notes_on_the_results": {"notes": ["The plasma frequency is 6.41 eV along a, 0.47 along c and 0.41 along b, with a root mean square of 3.72. On their own k-mesh, these sums have 0.50 states per eV and atom at the Fermi level.", "The resistivity times λ is 14.9 × 10⁻¹⁶ Ω m² along a, 278 along c and 370 along b, with a harmonic mean of 40.8.", "These figures aren't quite converged: between the two densest k-meshes that were used, the lowest, the middle and the highest plasma frequency differ by 0.00, 0.00 and 0.28 eV, and their root mean square by 4%.", "Its free electrons move almost only along one direction. Such a metal often opens a gap by a Peierls distortion, which needs a larger cell or less symmetry than the relaxation allows."]}, "run_times": {"this_property": ["r²SCAN+rVV10 single point with band energies (6 atoms, 200 k-points, bands at 60 k-points): 89 s on 4 vCPUs (Intel Xeon).", "r²SCAN+rVV10 single point with band energies, 16 runs (6 atoms, 200 k-points): from 27 s (bands at 320 k-points) to 8.2 min (bands at 3,900 k-points) on 16 vCPUs, summing to 57 min.", "BoltzTraP2, band interpolation and Boltzmann transport, 5 runs (6 atoms, 3 bands): from 3 s (60 irreducible k-points) to 52 s (2,707 irreducible k-points) on 4 vCPUs (AMD EPYC), summing to 70 s.", "BoltzTraP2, band interpolation and Boltzmann transport, 2 runs (6 atoms, 3 bands): 3.1 min (7,800 irreducible k-points) and 18 min (16,184 irreducible k-points) on 32 vCPUs (AMD EPYC).", "Together these used 27 vCPU-hours."]}}